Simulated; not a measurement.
{"series": "Adsorption of the methylchlorosilanes on bare α-quartz SiO₂(0001), closed by siloxane bridges, beyond DFT", "what_changes": "the number of Cl", "about": "These values are gathered from the members' own records, and the series may have further members that aren't given here. A pair of members is compared in the methods that have both. The methods disagree on it if two put it in opposite orders, each by more than any stated margin, and it's otherwise too close to tell if one is within that margin. Signs are counted likewise. A percentage is null where the mean size is within the margin. Agreement between methods doesn't show that they're right.", "quantities": [{"quantity": "adsorption energy, in eV", "methods_and_checks": ["Plane-wave PAW DFT, with one adsorbate in a periodic slab's cell. A learned potential proposed the poses, r²SCAN+rVV10 relaxed the best, and the other functionals took its lowest structure, which they relaxed again on metals and left as it was elsewhere, so another form may be lower in them. Each value is for the lowest structure found in which the adsorbate stays whole, counted from the clean slab and the free adsorbate, and is negative for binding. A member that reacted in every start, or in effect in its lowest structure, is missing. Reactions weren't searched for and no barrier was calculated, so a member with no remark on a lower product may be only metastable too. Members can also differ in their cell, as each one's coverage shows, and unlike surfaces in their slab's thickness and in how fully they're ended. The methods beyond DFT are single points on r²SCAN+rVV10's structures. The RPA takes the whole slab and PBEsol's orbitals, and rSE adds renormalised single excitations. A CCSD(T)-corrected value is RPA+rSE's on the slab, or failing that r²SCAN+rVV10's, plus CCSD(T)'s difference from it on a capped cluster."], "members": [{"member": "SiMe3Cl", "note": "0.7 per nm²; no bond to the surface; in r²SCAN+rVV10 its class is unchecked against measurements; in CCSD(T) its class is unchecked against measurements", "CCSD(T)-corrected": -0.29, "RPA+rSE": -0.3, "RPA": -0.24, "r²SCAN+rVV10": -0.34, "rev-vdW-DF2": -0.32, "RPBE-D3": -0.38, "HSE06-D3": -0.45, "ωB97M-V": -0.38}, {"member": "SiCl4", "note": "0.7 per nm²; no bond to the surface; in r²SCAN+rVV10 its class is unchecked against measurements; in CCSD(T) its class is unchecked against measurements", "CCSD(T)-corrected": -0.3, "RPA+rSE": -0.31, "RPA": -0.25, "r²SCAN+rVV10": -0.34, "rev-vdW-DF2": -0.3, "RPBE-D3": -0.36, "HSE06-D3": -0.46, "ωB97M-V": -0.38}], "agreement": {"margin": 0.05, "all methods": {"on_each_member's_sign": {"agree": 2, "disagree": 0}, "on_each_pair's_order": {"agree": 0, "disagree": 0, "too_close_to_tell": 1}}, "RPA+rSE against CCSD(T)-corrected": {"on_each_member's_sign": {"agree": 2, "disagree": 0}, "on_each_pair's_order": {"agree": 0, "disagree": 0, "too_close_to_tell": 1}, "mean_difference": -0.01, "mean_absolute_difference_as_percent_of_the_mean_size": 3.4, "mean_absolute_difference_in_changes_between_members_as_percent_of_their_mean_size": null}, "RPA against CCSD(T)-corrected": {"on_each_member's_sign": {"agree": 2, "disagree": 0}, "on_each_pair's_order": {"agree": 0, "disagree": 0, "too_close_to_tell": 1}, "mean_difference": 0.05, "mean_absolute_difference_as_percent_of_the_mean_size": 16.9, "mean_absolute_difference_in_changes_between_members_as_percent_of_their_mean_size": null}, "r²SCAN+rVV10 against CCSD(T)-corrected": {"on_each_member's_sign": {"agree": 2, "disagree": 0}, "on_each_pair's_order": {"agree": 0, "disagree": 0, "too_close_to_tell": 1}, "mean_difference": -0.045, "mean_absolute_difference_as_percent_of_the_mean_size": 15.3, "mean_absolute_difference_in_changes_between_members_as_percent_of_their_mean_size": null}, "rev-vdW-DF2 against CCSD(T)-corrected": {"on_each_member's_sign": {"agree": 2, "disagree": 0}, "on_each_pair's_order": {"agree": 0, "disagree": 0, "too_close_to_tell": 1}, "mean_difference": -0.015, "mean_absolute_difference_as_percent_of_the_mean_size": 5.1, "mean_absolute_difference_in_changes_between_members_as_percent_of_their_mean_size": null}, "RPBE-D3 against CCSD(T)-corrected": {"on_each_member's_sign": {"agree": 2, "disagree": 0}, "on_each_pair's_order": {"agree": 0, "disagree": 0, "too_close_to_tell": 1}, "mean_difference": -0.075, "mean_absolute_difference_as_percent_of_the_mean_size": 25.4, "mean_absolute_difference_in_changes_between_members_as_percent_of_their_mean_size": null}, "HSE06-D3 against CCSD(T)-corrected": {"on_each_member's_sign": {"agree": 2, "disagree": 0}, "on_each_pair's_order": {"agree": 0, "disagree": 0, "too_close_to_tell": 1}, "mean_difference": -0.16, "mean_absolute_difference_as_percent_of_the_mean_size": 54.2, "mean_absolute_difference_in_changes_between_members_as_percent_of_their_mean_size": null}, "ωB97M-V against CCSD(T)-corrected": {"on_each_member's_sign": {"agree": 2, "disagree": 0}, "on_each_pair's_order": {"agree": 0, "disagree": 0, "too_close_to_tell": 1}, "mean_difference": -0.085, "mean_absolute_difference_as_percent_of_the_mean_size": 28.8, "mean_absolute_difference_in_changes_between_members_as_percent_of_their_mean_size": null}}}]}